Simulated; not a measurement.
{"reaction": "MoF5 + CH3CH(CH3)OH → Mo(CH3CH(CH3)O)F4 + HF", "what": "Protolysis in the gas: the CH3CH(CH3)O of CH3CH(CH3)OH takes the place of F on Mo, and that leaves with its H.", "abbreviations": {"CH3CH(CH3)O": "isopropoxide"}, "about": "One reaction of two uncharged molecules in the gas. The first is a precursor for atomic layer or chemical vapour deposition, a fragment of one or the product of its earlier exchanges, and the other a co-reactant, etchant, by-product or radical that it may meet. Such reactions run where doses overlap, and are only analogues of those on a surface. The reaction was listed by rule, so the same pair may react faster in another way, and its molecules may never have been made. Each is taken as a monomer, though some, such as BH3 and many of Al's, dimerise. Formulas show which atoms are joined, and no multiple bonds.", "method": {"program": "PySCF 2.15.1, in Gaussian basis sets with density fitting. Elements beyond Kr have scalar-relativistic core potentials, and lighter ones no relativity.", "search": "The learned potential OrbMol-v2 searched each molecule's shapes, conformers and spins. It sought the path from random guesses with the bonds half made, and by drawing the free molecules together, and followed each saddle down on both sides. Isomers of one complex are taken to interconvert freely.", "structures": "The lowest few forms of each molecule and the lowest path's saddles were relaxed in ωB97X-D3(BJ), in def2-TZVP with def2-SVP on C and H. So were that path's intermediates, and the reactants' complex and the deepest one where the potential binds them by over 34 kJ/mol, in one whole spin. That functional also gave the harmonic vibrations (by finite differences), the dipoles, the Mayer bond orders and the Hirshfeld charges, whose free atoms are spherical, spin-restricted Hartree–Fock ones.", "energies": "Single points on those structures in def2-TZVPD, with no counterpoise correction. ωB97M-V is the main method, and each molecule has the spin that is lowest in it. Open shells are unrestricted, and so is a singlet saddle, pair's complex or molecule with a partly filled d shell, where ωB97X-D3(BJ) finds that lower. Those states were tested for stability only in that functional, from which the others start. The d⁰ molecules of Cr, Ru and Os were tested too, unless a doubt says otherwise, but are taken as open shells only where all four functionals prefer that by 8 kJ/mol or more, since exact exchange favours it. Other singlet molecules are restricted and untested. r²SCAN has no exact exchange, and usually puts barriers too low. Spin–orbit coupling is left out, but for the levels of free O, OH and halogen atoms, which are from separate first-order PBE0 runs in our DFT code.", "thermal_terms": "Ideal gases at 1 bar, of rigid rotors with unscaled harmonic vibrations, each in one conformer. The entropy of modes under about 100 cm⁻¹ is damped by Grimme's formula. All the methods share these terms.", "rates": "Transition-state theory from the free reactants over each saddle, with Eckart's tunnelling. That is in series with their meeting, as hard spheres 5 Å across, and with the products' parting, by detailed balance with such a meeting (or for a single product, with its falling apart at kT/h). They're forward rates, in the limit of high pressure, with any complex in a steady state. An error of 10 kJ/mol changes one eightfold at 300 °C. The shared entropies' error can be tenfold too, and isn't in the spread."}, "known_errors": ["Against measurements on small molecules, ωB97M-V missed three of our five marks. Its reaction enthalpies are off by 7 kJ/mol on average (8%) in 27 cases with no transition metal, which passed, and by 20 (24%) in 14 with one, which missed. Its 16 rates of abstraction are off threefold on average, which passed. Its 12 other rates are off twentyfold, and their changes between like cases by 106%, which missed. The worst are its only two of transition metals: Ti(NMe2)4 with NH3 is ten million times too slow, for no known reason, and Fe(CO)4 with H2, which changes spin, 20,000 times too fast. Its 20 activation energies are off by 7 kJ/mol (42%), which missed. In that order CCSD(T), which lacks that Ti case, is off by 6%, 16%, elevenfold, eightfold and 21%. Four more cases have no calculated rate. Nearly all the rates are of silanes and germanes, and none is of Mo, W, Ru, Rh or Ir, nor of an exchange between centres, a silylation, an addition to an oxo or a transfer of O.", "In 47 random cases with a rate, most of them small, a separate search from other random starts gave one over ten times higher in 1 (2%), by 300,000 times, and over ten times lower in 2.", "DFT refines only the potential's lowest saddle for a stage, unless that fails. "], "molecules": {"MoF5": {"spin": "doublet", "reacting_bonds": ["Mo–F 1.81 Å, order 0.96"], "charges_e": ["Mo +1.08"], "dipole_D": 0.73, "symmetry_number": 2}, "CH3CH(CH3)OH": {"spin": "singlet", "reacting_bonds": ["H–O 0.96 Å, order 0.98"], "dipole_D": 1.7, "symmetry_number": 1}, "Mo(CH3CH(CH3)O)F4": {"spin": "doublet", "reacting_bonds": ["Mo–O 1.81 Å, order 1.17"], "charges_e": ["Mo +1.01"], "dipole_D": 3.32, "symmetry_number": 1}, "HF": {"spin": "singlet", "reacting_bonds": ["H–F 0.93 Å, order 0.97"], "dipole_D": 1.9, "symmetry_number": 1}}, "reaction_enthalpy_at_298_K_kJ_mol": {"ωB97M-V": -34.5, "PW6B95-D3(BJ)": -39.5, "PBE0-D3(BJ)": -38.1, "r²SCAN-D4": -34.2, "range": "5.3 kJ/mol, 14% of their mean size", "signs": "agree"}, "of_which_zero_point_kJ_mol": -5.4, "reaction_entropy_at_298_K_J_mol_K": -35.1, "ωB97M-V_reaction_free_energy_at_1_bar_kJ_mol": {"100 °C": -21.0, "200 °C": -17.2, "300 °C": -13.5, "400 °C": -9.9}, "paths": [{"whole_spin": "doublet", "tries": 176, "path": "The lowest found. A lower one may exist.", "stages": [{"saddle_between": "the reactants' complex and the products' complex, by descents on the potential, whose saddle is like this one", "imaginary_mode_cm-1": "674i", "enthalpy_over_the_free_reactants_at_298_K_kJ_mol": {"ωB97M-V": -30.3, "PW6B95-D3(BJ)": -28.7, "PBE0-D3(BJ)": -31.9, "r²SCAN-D4": -42.3, "range": "13.6 kJ/mol, 41% of their mean size", "signs": "agree"}, "of_which_zero_point_kJ_mol": -3.4, "entropy_at_298_K_J_mol_K": -189.8, "parting": ["Mo–F 2.17 Å, order 0.43", "H–O 1.26 Å, order 0.38"], "forming": ["Mo–O 1.97 Å, order 0.75", "H–F 1.11 Å, order 0.55"], "charge_on_the_first_reactants_atoms_e": -0.13, "spin_on_them": 0.98, "structure_Å": "Mo 0.00 0.00 0.00; F -0.34 1.49 -0.95; F 0.07 0.23 1.80; F -1.83 -0.38 0.17; F 1.84 0.29 -0.09; F 0.05 -0.83 -2.00; C -0.17 -4.30 -0.23; H 0.85 -4.54 0.11; H -0.84 -5.11 0.07; H -0.17 -4.24 -1.33; C -0.63 -2.99 0.39; H -1.64 -2.73 0.02; C -0.62 -3.00 1.91; H -0.98 -2.05 2.32; H 0.41 -3.18 2.28; H -1.27 -3.80 2.28; O 0.27 -1.95 -0.09; H 0.23 -1.69 -1.32"}], "lowest_complexes_found": [{"what": "the reactants' complex", "enthalpy_over_the_free_reactants_at_298_K_kJ_mol": {"ωB97M-V": -109.9, "PW6B95-D3(BJ)": -105.6, "PBE0-D3(BJ)": -102.4, "r²SCAN-D4": -108.3, "range": "7.5 kJ/mol, 7% of their mean size", "signs": "agree"}, "entropy_at_298_K_J_mol_K": -176.5, "parting": ["Mo–F 1.83 Å, order 0.94", "H–O 0.97 Å, order 0.94"], "forming": ["Mo–O 2.18 Å, order 0.35", "H–F 2.64 Å, order 0.00"], "charge_on_the_first_reactants_atoms_e": -0.27, "spin_on_them": 0.98}]}], "rates": {"°C": [100, 200, 300, 400], "log10_rate_constant_cm3_per_molecule_and_s": {"ωB97M-V": [-12.1, -12.9, -13.3, -13.6], "PW6B95-D3(BJ)": [-12.4, -13.1, -13.5, -13.8], "PBE0-D3(BJ)": [-11.9, -12.7, -13.2, -13.5], "r²SCAN-D4": [-10.5, -11.6, -12.2, -12.7], "range": [1.9, 1.5, 1.3, 1.1]}, "ωB97M-V_log10_chance_per_collision": [-2.6, -3.4, -3.9, -4.3], "ωB97M-V_limited_at_300_°C_by": "a saddle", "ωB97M-V_tunnelling_factor_at_the_highest_saddle": [1.0, 1.0, 1.0, 1.0]}, "doubts": ["Some of these results are doubtful; see the notes after them."], "notes_on_the_results": {"doubts": ["Its highest saddle lies below the free reactants in electronic energy, where transition-state theory overstates the rate. No barrier was sought on the way into the complex before it."]}, "run_times": ["search over shapes, conformers and spins, with the learned potential OrbMol-v2, 4 runs (2 to 16 atoms): 12 to 37 s each on 4 vCPUs (AMD EPYC, Intel Xeon).", "ωB97X-D3(BJ) relaxations and vibrations, and single points in four functionals, in PySCF (6 atoms): 1,001 s on 16 vCPUs (AMD EPYC).", "ωB97X-D3(BJ) relaxations and vibrations, and single points in four functionals, in PySCF, 2 runs (2 to 12 atoms): 10 to 201 s each on 4 vCPUs (AMD EPYC).", "ωB97X-D3(BJ) relaxations and vibrations, and single points in four functionals, in PySCF (16 atoms): 3,519 s on 8 vCPUs (AMD EPYC).", "search for a reaction's path, with the learned potential OrbMol-v2, 2 runs (18 atoms): 581 to 741 s each on 16 vCPUs (AMD EPYC).", "ωB97X-D3(BJ) saddle search and vibrations, and single points in four functionals, in PySCF (18 atoms): 2,061 s on 16 vCPUs (AMD EPYC).", "ωB97X-D3(BJ) relaxation of a complex, its vibrations, and single points in four functionals, in PySCF (18 atoms): 2,780 s on 16 vCPUs (AMD EPYC)."]}